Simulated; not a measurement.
{"subject": "a clean grain boundary", "material": "TiN (rock salt)", "boundary": "Σ25 (534)[11-2] symmetric tilt boundary", "method": "Plane-wave PAW DFT in our DFT code, at 0 K, without vibrations or spin–orbit coupling. The cell is a periodic bicrystal of 160 atoms, with two equivalent boundaries about 12 Å apart. r²SCAN relaxed its atoms (to 0.01 eV/Å, from a shaken start in place of the program's test for saddles) and its third vector, with the other two held at r²SCAN's bulk lattice. The boundary's energy is the bicrystal's excess over the perfect crystal, on the same k-points in the plane. The work of separation is the energy to part one boundary into two faces in the same repeat, so it has no plastic work and no larger reconstruction. The faces are as the cut leaves them, and may keep part of the boundary. r²SCAN relaxed the faces on a coarser mesh, and their energy is on the bicrystal's. The values in PBEsol and RPBE are single points on r²SCAN's structures, scaled evenly to each method's own bulk volume. The bicrystal's mesh has 54 k-points, a Gaussian smearing of 0.15 eV is extrapolated to none, and the smooth cutoff's middle is 510 eV in r²SCAN, 480 eV in PBEsol and 480 eV in RPBE. The search for lower electronic states was on for these energies.", "search": "Potentials only proposed the structures. 742 trials, many with annealing, varied the grains' slide and the boundary's number of atoms, in one coincidence cell alone, at the crystal's own composition. Most ran on the learned potential NEP89, and the learned potential PET-MAD ranked the best. The first two searches, which were independent, ended on the same energy. r²SCAN relaxed 3 candidates, and this is the lowest that ended soundly, or the simplest within 0.003 J/m² plus 0.7% of it. The cut is the weakest that the potential found among 130 flat and wavy ones, with the two weakest compared in r²SCAN.", "lab_check": "Our energies of conducting compounds' boundaries have no lab check, as we found no usable measurement.", "our_tests": "These are of samples from all our crystals. Of 62 boundaries searched again, about three times as long and from other seeds, 4 fell by 3 to 5% in energy and no other by over 1%. In 30, grains 1.7 times as thick changed the energy by 1.3% on average (at most 6.5%), and the excess volume by 0.03 Å (10% of its mean). Relaxing 13 again, with no symmetry and the program's own tolerances and test for saddles, left 12 within 0.5%, while one grain of the other transformed. On six, VASP's r²SCAN was within 3% of our DFT code's in the work of separation, and in the energy within 4%, or 0.003 J/m² for a twin of 0.02.", "doubts": ["Its work of separation is an upper bound, as a larger repeat or a further search may find a weaker cut."], "geometry": {"relation": "The upper grain is the lower one turned by 180° about the boundary's normal.", "disorientation_deg": 51.7, "lower_grain's_directions": {"x": "[11-2]", "y": "[-571]"}, "r²SCAN_lattice_constants_A": [4.232, 4.232, 4.232], "in_series": ["symmetric tilt about [11-2], at 156.9° (the tilt angle, which is 0° on (1-10))"]}, "boundary_energy_J_m2": {"r²SCAN": 2.486, "PBEsol": 2.563, "RPBE": 2.174}, "work_of_separation_J_m2": {"r²SCAN": 3.37, "PBEsol": 3.63, "RPBE": 2.5}, "agreement": "The methods agree on the sign of the boundary's energy, and span 16% of r²SCAN's value. The methods agree on the sign of the work of separation, and span 34% of r²SCAN's value.", "r²SCAN_plain_faces": {"about": "r²SCAN relaxed the perfect crystal's slab, 14 Å thick or more and in its smallest repeat, at the flat cut on this plane that the potential found weakest. Where the grains' planes differ, it's the mean of their two slabs. They weren't rebuilt, and here lie well above the faces that the boundary's own cut leaves. The work to those faces is the work of that cleaving less the boundary's energy.", "work_of_cleaving_the_perfect_crystal_J_m2": 6.39, "work_of_separation_to_those_faces_J_m2": 3.9}, "r²SCAN_form": {"about": "A bond joins unlike atoms within 2.64 Å, so any between like atoms go uncounted. An atom is disturbed if its nearest shells, of twelve or more atoms, lie, as a root mean square, over a tenth of the shortest bond from their places in either grain. A hole's radius is the distance from its middle to the nearest nucleus. Counts are for one boundary.", "excess_volume_A3_per_A2": 0.36, "repeat_in_coincidence_cells": 1, "repeat's_area_A2": 63.3, "the_boundary's_plane_is": "no mirror or glide plane", "disturbed_atoms_per_nm2": 50.5, "net_bonds_missing_per_nm2": 11.1, "bonds_cut_in_separation_per_nm2": 28.4, "shortest_distances_A": {"bicrystal": {"N–N": 2.37, "N–Ti": 1.97, "Ti–Ti": 2.47}, "bulk": {"N–N": 2.99, "N–Ti": 2.12, "Ti–Ti": 2.99}}, "roomiest_hole's_radius_A": {"bicrystal": 1.98, "bulk": 1.83}}, "r²SCAN_sites": {"about": "The 12 most disturbed of the boundary's unlike sites, and then the bulk's.", "columns": ["element", "height_over_the_boundary_A", "in_each_repeat", "bonds", "shortest_bond_A", "mean_bond_A", "voronoi_volume_A3", "bader_charge_e"], "rows": [["Ti", 0.11, 1, 5, 1.99, 2.03, 9.9, 1.64], ["N", 0.1, 1, 5, 2.01, 2.04, 9.7, -1.63], ["Ti", 0.11, 1, 5, 2.01, 2.25, 12.2, 1.56], ["Ti", 0.09, 1, 6, 2.13, 2.14, 10.1, 1.73], ["N", 0.1, 1, 6, 2.11, 2.16, 10.4, -1.75], ["N", 0.04, 1, 6, 2.15, 2.27, 11.8, -1.75], ["N", -1.1, 1, 5, 1.98, 2.03, 9.8, -1.66], ["Ti", 0.1, 1, 6, 2.2, 2.27, 11.6, 1.54], ["Ti", -1.13, 1, 5, 1.98, 2.05, 10.0, 1.59], ["N", 0.65, 1, 4, 1.99, 2.08, 12.3, -1.7], ["Ti", 1.34, 1, 5, 1.97, 2.05, 9.9, 1.63], ["N", 1.27, 1, 5, 1.97, 2.03, 9.6, -1.64], ["Ti", "bulk", null, 6, 2.12, 2.12, 9.5, 1.83], ["N", "bulk", null, 6, 2.12, 2.12, 9.5, -1.83]]}, "r²SCAN_other_forms": [{"repeat_in_coincidence_cells": 1, "boundary_energy_J_m2": 2.511, "excess_volume_A3_per_A2": 0.4}, {"repeat_in_coincidence_cells": 1, "boundary_energy_J_m2": 2.613, "excess_volume_A3_per_A2": 0.41}], "r²SCAN_structure": {"about": "The relaxed bicrystal, in Cartesian Å. One boundary lies at z = 12.33, and the other at about 0.", "cell": [[5.183, 0.0, 0.0], [1.728, 12.217, 0.0], [0.0, 0.0, 24.654]], "atoms": ["N 2.97 4.27 0.04", "Ti 3.87 11.91 0.09", "Ti 6.43 10.39 0.10", "N 5.60 5.80 0.10", "N 2.97 7.17 0.10", "Ti 4.68 1.06 0.11", "Ti 3.75 9.02 0.11", "N 5.55 2.76 0.65", "N 3.03 1.23 1.27", "Ti 1.32 7.38 1.34", "N 2.15 12.01 1.39", "Ti 3.90 5.97 1.42", "N 4.72 10.51 1.49", "Ti 1.24 4.36 1.49", "N 2.14 9.12 1.84", "Ti 3.83 3.01 1.85", "Ti 1.33 1.54 2.22", "N 4.74 7.60 2.29", "Ti 5.61 12.21 2.57", "N 2.17 6.10 2.58", "Ti 2.98 10.74 2.72", "N 4.75 4.67 2.80", "Ti 5.57 9.31 3.08", "N 2.14 3.22 3.10", "N 4.74 1.75 3.42", "Ti 3.09 7.87 3.46", "N 2.14 0.26 3.72", "Ti 5.62 6.35 3.79", "Ti 3.00 4.90 3.98", "N 6.48 11.00 4.01", "Ti 5.60 3.45 4.28", "N 3.88 9.57 4.30", "N 1.29 8.09 4.62", "Ti 3.02 1.99 4.63", "Ti 0.44 0.51 4.93", "N 3.88 6.61 4.93", "Ti 4.75 11.24 5.20", "N 1.31 5.14 5.24", "Ti 2.14 9.80 5.48", "N 3.89 3.68 5.51", "N 1.28 2.22 5.81", "Ti 4.75 8.33 5.83", "N 3.87 0.75 6.09", "Ti 2.17 6.87 6.12", "N 3.02 11.50 6.40", "Ti 4.74 5.38 6.41", "Ti 2.15 3.91 6.69", "N 5.62 10.03 6.72", "N 3.01 8.56 7.02", "Ti 4.76 2.44 7.03", "N 5.60 7.12 7.30", "Ti 2.17 1.00 7.33", "Ti 6.46 11.76 7.57", "N 3.02 5.64 7.60", "Ti 3.84 10.27 7.88", "N 5.62 4.16 7.91", "N 3.03 2.69 8.22", "Ti 1.29 8.81 8.25", "N 0.41 1.25 8.51", "Ti 3.89 7.37 8.57", "Ti 1.30 5.92 8.76", "N 4.75 12.00 8.78", "Ti 3.83 4.39 9.08", "N 2.16 10.51 9.08", "Ti 1.34 2.92 9.43", "N 4.77 9.04 9.45", "N 2.15 7.61 9.76", "Ti 3.91 1.53 9.81", "Ti 1.27 0.03 9.95", "N 4.75 6.14 9.96", "Ti 5.53 10.80 10.16", "N 2.16 4.63 10.23", "N 4.76 3.11 10.69", "Ti 3.18 9.18 10.71", "Ti 5.59 7.72 11.02", "N 2.18 1.73 11.04", "Ti 3.00 6.27 11.13", "N 4.74 0.22 11.13", "Ti 5.60 4.84 11.20", "N 3.88 11.01 11.23", "N 3.94 7.95 12.37", "Ti 3.04 0.31 12.42", "Ti 0.48 1.82 12.42", "N 1.31 6.42 12.43", "N 3.94 5.05 12.43", "Ti 2.23 11.16 12.44", "Ti 3.16 3.19 12.44", "N 1.36 9.45 12.98", "N 3.89 10.99 13.60", "Ti 5.59 4.84 13.67", "N 4.76 0.21 13.71", "Ti 3.01 6.25 13.75", "N 2.19 1.71 13.82", "Ti 5.68 7.85 13.82", "N 4.77 3.10 14.17", "Ti 3.08 9.21 14.18", "Ti 5.58 10.68 14.54", "N 2.17 4.61 14.61", "Ti 1.30 0.01 14.90", "N 4.74 6.12 14.91", "Ti 3.93 1.48 15.04", "N 2.16 7.55 15.13", "Ti 1.35 2.90 15.40", "N 4.77 8.99 15.42", "N 2.17 10.47 15.74", "Ti 3.82 4.35 15.79", "N 4.77 11.96 16.05", "Ti 1.29 5.87 16.11", "Ti 3.91 7.32 16.31", "N 0.43 1.21 16.34", "Ti 1.31 8.77 16.61", "N 3.03 2.65 16.63", "N 5.62 4.13 16.95", "Ti 3.89 10.23 16.96", "Ti 6.47 11.71 17.25", "N 3.03 5.61 17.26", "Ti 2.16 0.98 17.52", "N 5.61 7.08 17.57", "Ti 4.77 2.42 17.81", "N 3.02 8.53 17.84", "N 5.63 10.00 18.14", "Ti 2.16 3.88 18.16", "N 3.04 11.46 18.42", "Ti 4.74 5.35 18.44", "N 3.89 0.71 18.73", "Ti 2.17 6.84 18.74", "Ti 4.76 8.31 19.02", "N 1.29 2.18 19.04", "N 3.90 3.66 19.35", "Ti 2.15 9.77 19.36", "N 1.31 5.10 19.63", "Ti 4.74 11.21 19.65", "Ti 0.45 0.46 19.90", "N 3.89 6.58 19.93", "Ti 3.07 1.95 20.21", "N 1.29 8.06 20.24", "N 3.88 9.52 20.54", "Ti 5.62 3.40 20.58", "N 6.50 10.97 20.84", "Ti 3.02 4.85 20.90", "Ti 5.61 6.30 21.09", "N 2.16 0.22 21.11", "Ti 3.08 7.82 21.40", "N 4.75 1.70 21.41", "Ti 5.58 9.29 21.76", "N 2.14 3.18 21.78", "N 4.76 4.61 22.09", "Ti 3.00 10.69 22.13", "Ti 5.64 12.19 22.28", "N 2.16 6.08 22.28", "Ti 1.38 1.42 22.49", "N 4.75 7.59 22.56", "N 2.15 9.10 23.01", "Ti 3.74 3.04 23.04", "Ti 1.32 4.50 23.35", "N 4.73 10.49 23.37", "Ti 3.91 5.94 23.45", "N 2.17 12.00 23.46", "Ti 1.32 7.38 23.53", "N 3.03 1.21 23.56"]}, "notes_on_the_results": {"doubts": ["In r²SCAN, PBEsol and RPBE the cleaved cell is spin-polarised."]}, "run_times": ["search for the boundary's low forms, on the learned potential NEP89 (in LAMMPS) and the learned potential PET-MAD, 2 runs: 561 to 597 s each on 16 vCPUs (Intel Xeon).", "r²SCAN relaxation of the bulk, in our DFT code (2 atoms): 16 s on 16 vCPUs (AMD EPYC).", "r²SCAN relaxation of one form of the boundary, with single points of it and of the perfect crystal, in our DFT code, 3 runs (160 atoms): 760 to 1,170 s each on 32 vCPUs (AMD EPYC 9755).", "r²SCAN single points of the bicrystal and the perfect crystal, in our DFT code (160 atoms): 859 s on 32 vCPUs (AMD EPYC).", "search for the weakest cut, on the learned potential PET-MAD (160 atoms): 190 s on 16 vCPUs (AMD EPYC).", "r²SCAN relaxation and single point of the cleaved cell, in our DFT code (160 atoms): 9,372 s on 32 vCPUs (AMD EPYC 9755).", "r²SCAN relaxation and single point of the cleaved cell, in our DFT code, in which at least one calculation stopped for want of memory (160 atoms): 11,630 s on 32 vCPUs (AMD EPYC 9755).", "r²SCAN relaxation and single point of the cleaved cell, in our DFT code, 2 runs (94 to 160 atoms): 223 to 401 s each on one H100.", "PBEsol relaxation of the bulk, in our DFT code (2 atoms): 14 s on 16 vCPUs (AMD EPYC).", "PBEsol single points of the bicrystal and the perfect crystal, in our DFT code (160 atoms): 35 s on one H100.", "PBEsol single point of the cleaved cell, in our DFT code (160 atoms): 72 s on one H100.", "RPBE relaxation of the bulk, in our DFT code (2 atoms): 17 s on 16 vCPUs (AMD EPYC).", "RPBE single points of the bicrystal and the perfect crystal, in our DFT code (160 atoms): 48 s on one H100.", "RPBE single point of the cleaved cell, in our DFT code (160 atoms): 69 s on one H100.", "r²SCAN single points of the bicrystal and the perfect crystal, in our DFT code, 2 runs (160 atoms): 69 to 73 s each on one H100.", "search for the perfect crystal's weakest flat cut, on the learned potential PET-MAD (94 atoms): 69 s on 8 vCPUs (AMD EPYC)."]}